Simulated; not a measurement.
{"property": "how strain changes a point defect's energies", "host": "monoclinic HfO2", "formula": "HfO2", "defect": "N on a site of O paired with Ta on a site of Hf", "symbol": "N_O–Ta_Hf", "method": "Plane-wave PAW DFT, in a supercell of 144 sites with one k-point away from Γ, Gaussian smearing of 0.01 eV and no symmetry, at 0 K and without vibrations, dispersion or spin–orbit coupling. Each charge starts from its own lowest site, structure and spin, which a search of many sites, rebonded shapes and random moves had found in r²SCAN and HSE06, without strain and with an older build. HSE06 relaxed the atoms to 0.005 eV/Å without strain, and to 0.01 at each strain of the series. DD-r²SCAN and r²SCAN each moved the atoms again, without strain. Each method has its own lattice and elastic constants, and its cutoff's middle is 510 eV in HSE06, 570 eV in DD-r²SCAN and 570 eV in r²SCAN. DD-r²SCAN is a dielectric-dependent global hybrid on r²SCAN, whose 22.0% of exact exchange is the inverse of r²SCAN's optical permittivity. Each relaxed cell was searched for lower electronic states, with an open shell's net spin held. A strained one starts from the unstrained structure and magnetic order, so another form may come lower under strain. Dipoles come from the stress less the perfect supercell's, averaged over the defect's own symmetry. Charged formation energies have Kumagai and Oba's correction, with r²SCAN's static permittivity and its slope in the strain. Their dipoles take the band edge's own slope, in place of the program's estimated offset.", "known_error": "Against measurements, and as a share of their mean size, HSE06 missed the volumes of 12 dopants in Si, Ge, GaAs and diamond by 20% on average, the pressure shifts of 16 levels in Si, Ge, GaAs and InP by 19%, and the traceless dipoles of 6 defects in Si and diamond by 26%, with every clear sign right. Most of those levels' shifts are largely the band's own. No other host was checked, and so no oxide or nitride.", "definitions": "Strain and stress are positive in tension. The conventional cell's a lies along x and its b in the plane of x and y, and tensors are listed as xx, yy, zz, yz, xz and xy. The elastic dipole is minus the formation energy's slope in the strain, with the atoms' chemical potentials fixed. The relaxation volume is that energy's slope in the pressure, where 1 Å³ is 6.24 meV/GPa. It's the crystal's change of volume at a fixed number of sites. An atom's listed neighbours are only its nearest, and may leave out bonds that are over about a tenth longer. A charged defect's values depend on where its electrons go, and have the Fermi level tied to the valence band's top unless they name the conduction band. Where a strain splits either edge, dipoles and slopes take its mean, while the series takes the highest valence state and the lowest conduction one. Under biaxial strain the crystal is a film on the named plane with a free face, and under uniaxial stress a bar along the named direction with free sides, both by linear elasticity. The values hold only for the printed form and its copies under the host's symmetry. Any form on an unlike site or along an unlike bond wasn't strained, though it can lie close in energy and have slopes of the other sign.", "notes": ["At the charge +3: In the search this pair lay above its separated parts at every Fermi level, so it isn't bound, and would last only while they can't move.", "By the search it can also take the charge -2, +5 and +6, at which it wasn't strained.", "All the methods share a supercell and k-point that needn't have the host's symmetry. Where an unpaired electron has nearly equal orbitals to choose from, that can pick one or turn the dipole."], "host_crystal": {"space_group": "P2_1/c", "a_b_c_Å": {"HSE06": [5.127, 5.174, 5.302], "DD-r²SCAN": [5.102, 5.164, 5.274], "r²SCAN": [5.113, 5.182, 5.295]}, "β_in_HSE06_degrees": 99.6, "volume_per_atom_Å3": {"HSE06": 11.56, "DD-r²SCAN": 11.42, "r²SCAN": 11.53}, "bulk_modulus_GPa": {"HSE06": 209, "DD-r²SCAN": 202, "r²SCAN": 195}, "elastic_constants_in_HSE06_GPa": {"C11": 358, "C12": 180, "C13": 107, "C15": 45, "C22": 421, "C23": 174, "C25": -9, "C33": 305, "C35": 2, "C44": 97, "C46": -11, "C55": 101, "C66": 141}, "band_gap_eV": {"HSE06": 5.72, "DD-r²SCAN": 6.59, "r²SCAN": 4.59}, "gap_under_pressure_meV_per_GPa": {"HSE06": 0.4, "DD-r²SCAN": 7.8, "r²SCAN": 5.4}, "dipole_to_add_per_unit_charge_for_the_conduction_band_in_HSE06_eV": [0.9, 1.7, -2.1, 0.0, -2.7, 0.0]}, "states": [{"charge": 3, "net_spin_μB": 1, "structure_in_HSE06": {"point_group_within_0.04_Å": "1", "in_words": "One Ta has 6 O at 1.95 to 2.18 Å and 1 N at 2.18 Å, and lies 0.20 Å from a site of Hf, which in the perfect crystal has 7 neighbours at a mean 2.15 Å. One N has 1 O at 1.38 Å, 1 Hf at 2.17 Å and 1 Ta at 2.18 Å, and lies 0.82 Å from a site of O, which in the perfect crystal has 3 neighbours at a mean 2.08 Å. The host's other largest moves are O by 0.75 Å. The largest moments, in μB, are 0.67 on N and 0.14 on O.", "nearest_atoms_Å": ["Ta 0.90 0.59 -0.22", "N -0.88 -0.61 0.20", "O -1.07 -0.96 1.51", "O -0.37 1.94 0.40", "O 2.30 1.62 -1.24", "O 1.48 -0.88 1.05", "O -0.01 1.05 -1.99", "O 1.89 1.55 1.30", "O 1.78 -0.96 -1.46", "Hf -2.29 -2.26 0.08"]}, "Bader_charges_and_volumes_in_HSE06": "Ta +3.07 e and 8.9 Å³; N -0.51 e and 11.3 Å³; the perfect host's Hf +2.77 e and 9.8 Å³; the perfect host's O -1.39 e and 12.5 Å³", "elastic_dipole_eV": {"HSE06": [-1.4, 1.8, 4.6, 2.2, 6.0, 2.5], "DD-r²SCAN": [-2.1, 2.0, 2.8, 2.4, 6.3, 2.8], "r²SCAN": [-1.1, 2.4, 3.4, 2.3, 5.8, 2.4]}, "relaxation_volume_Å3": {"HSE06": 0.6, "DD-r²SCAN": -0.7, "r²SCAN": 0.0}, "relaxation_volume_with_the_Fermi_level_at_the_conduction_band_Å3": {"HSE06": 0.7, "DD-r²SCAN": 3.1, "r²SCAN": 2.7}, "slopes_of_the_formation_energy": {"meV_per_%_of_biaxial_strain": {"(0 0 1)": {"HSE06": 59, "DD-r²SCAN": 46, "r²SCAN": 38}}, "meV_per_%_of_strain_under_uniaxial_stress": {"[1 0 0]": {"HSE06": 56, "DD-r²SCAN": 63, "r²SCAN": 53}}}}, {"charge": 0, "net_spin_μB": 0, "structure_in_HSE06": {"point_group_within_0.1_Å": "1", "in_words": "One Ta has 1 N at 1.97 Å and 6 O at 1.98 to 2.22 Å, and lies on a site of Hf, which in the perfect crystal has 7 neighbours at a mean 2.15 Å. One N has 1 Ta at 1.97 Å and 3 Hf at 2.17 to 2.25 Å, and lies on a site of O, which in the perfect crystal has 4 neighbours at a mean 2.20 Å.", "nearest_atoms_Å": ["Ta 0.28 0.68 0.65", "N -0.30 -0.68 -0.65", "O 1.47 2.12 -0.01", "O 1.96 -0.35 0.98", "O -1.21 1.77 1.62", "Hf -1.88 -1.84 0.27", "O 1.03 1.35 2.57", "O -0.75 -0.79 1.94", "O -0.82 1.80 -0.92", "Hf -1.45 0.27 -2.31", "Hf 0.73 -2.27 -1.88"]}, "Bader_charges_and_volumes_in_HSE06": "Ta +3.01 e and 9.2 Å³; N -1.72 e and 13.1 Å³", "elastic_dipole_eV": {"HSE06": [-3.9, -4.6, -2.3, -0.8, -0.4, -1.0], "DD-r²SCAN": [-3.5, -4.7, -1.7, -0.7, -0.5, -1.0], "r²SCAN": [-3.2, -4.3, -1.6, -0.7, -0.4, -1.0]}, "relaxation_volume_Å3": {"HSE06": -2.4, "DD-r²SCAN": -2.0, "r²SCAN": -1.9}, "slopes_of_the_formation_energy": {"meV_per_%_of_biaxial_strain": {"(0 0 1)": {"HSE06": 62, "DD-r²SCAN": 64, "r²SCAN": 58}}, "meV_per_%_of_strain_under_uniaxial_stress": {"[1 0 0]": {"HSE06": 16, "DD-r²SCAN": 12, "r²SCAN": 11}}}}, {"charge": -1, "net_spin_μB": 1, "structure_in_HSE06": {"point_group_within_0.04_Å": "1", "in_words": "One Ta has 6 O at 2.05 to 2.24 Å and 1 N at 2.12 Å, and lies on a site of Hf, which in the perfect crystal has 7 neighbours at a mean 2.15 Å. One N has 3 Hf at 2.11 to 2.17 Å and 1 Ta at 2.12 Å, and lies on a site of O, which in the perfect crystal has 4 neighbours at a mean 2.20 Å. The largest moments, in μB, are 0.66 on Ta.", "nearest_atoms_Å": ["N 0.53 -0.48 0.79", "Ta -0.52 0.48 -0.79", "O -1.82 -0.93 -0.08", "O -1.27 -0.12 -2.63", "O -2.27 1.60 -1.06", "Hf 1.19 0.94 2.21", "Hf -0.98 -1.59 1.79", "Hf 1.60 -1.99 -0.34", "O 0.05 2.04 0.59", "O 1.07 -0.57 -1.85", "O 0.52 2.06 -2.00"]}, "Bader_charges_and_volumes_in_HSE06": "Ta +2.64 e and 10.5 Å³; N -1.77 e and 13.1 Å³", "elastic_dipole_eV": {"HSE06": [2.7, -2.3, -1.9, -0.5, -2.2, 0.3], "DD-r²SCAN": [4.0, -2.1, 0.1, -0.5, -2.4, 0.3], "r²SCAN": [3.2, -2.5, -0.5, -0.5, -2.5, 0.6]}, "relaxation_volume_Å3": {"HSE06": 0.2, "DD-r²SCAN": 1.8, "r²SCAN": 1.2}, "relaxation_volume_with_the_Fermi_level_at_the_conduction_band_Å3": {"HSE06": 0.2, "DD-r²SCAN": 0.5, "r²SCAN": 0.4}, "slopes_of_the_formation_energy": {"meV_per_%_of_biaxial_strain": {"(0 0 1)": {"HSE06": -29, "DD-r²SCAN": -25, "r²SCAN": -20}}, "meV_per_%_of_strain_under_uniaxial_stress": {"[1 0 0]": {"HSE06": -49, "DD-r²SCAN": -61, "r²SCAN": -55}}}}], "levels": [{"transition": "(+3/0)", "notes": ["These charges' lowest forms are different centres, on unlike sites, along unlike axes or with their parts exchanged. So this level and its shifts hold only if the defect can move from one to the other."], "above_the_valence_band_eV": {"HSE06": 1.41, "DD-r²SCAN": 1.82, "r²SCAN": 0.62}, "growth_of_its_distance_from_the_valence_band_meV_per_GPa": {"HSE06": -6, "DD-r²SCAN": -3, "r²SCAN": -4}, "growth_of_its_distance_from_the_conduction_band_meV_per_GPa": {"HSE06": 7, "DD-r²SCAN": 11, "r²SCAN": 9}}, {"transition": "(0/-1)", "notes": ["These charges' lowest forms are different centres, on unlike sites, along unlike axes or with their parts exchanged. So this level and its shifts hold only if the defect can move from one to the other."], "above_the_valence_band_eV": {"HSE06": 5.03, "DD-r²SCAN": 5.49, "r²SCAN": 4.3}, "growth_of_its_distance_from_the_valence_band_meV_per_GPa": {"HSE06": 17, "DD-r²SCAN": 24, "r²SCAN": 20}, "growth_of_its_distance_from_the_conduction_band_meV_per_GPa": {"HSE06": -16, "DD-r²SCAN": -16, "r²SCAN": -14}}], "agreement_of_the_methods": "Each of the defect's volumes and slopes has 3 methods. Of the 13 that aren't close to zero, they agree on every sign, and their range is a median 30% of the largest size. They differ on the order of the charges' volumes.", "series_in_HSE06": {"hydrostatic_pressure": {"volume_change_%": [-1.5, 0.0, 1.5], "pressure_GPa": [3.05, 0.0, -3.16], "band_gap_eV": [5.732, 5.718, 5.723], "charge_+3": {"change_in_formation_energy_meV": [3, 0, -31], "the_same_at_the_conduction_band_meV": [44, 0, -17], "mean_distance_from_Ta_to_its_6_nearest_O_Å": [2.037, 2.045, 2.053], "mean_distance_from_N_to_its_1_nearest_O_Å": [1.373, 1.375, 1.376]}, "charge_0": {"change_in_formation_energy_meV": [-44, 0, 49], "mean_distance_from_Ta_to_its_1_nearest_N_Å": [1.965, 1.97, 1.974], "mean_distance_from_N_to_its_1_nearest_Ta_Å": [1.965, 1.97, 1.974]}, "charge_-1": {"change_in_formation_energy_meV": [18, 0, 5], "mean_distance_from_Ta_to_its_6_nearest_O_Å": [2.125, 2.133, 2.143], "mean_distance_from_N_to_its_3_nearest_Hf_Å": [2.124, 2.133, 2.142]}, "(+3/0)_between_different_centres_above_the_valence_band_eV": [1.399, 1.415, 1.441], "(0/-1)_between_different_centres_above_the_valence_band_eV": [5.091, 5.029, 4.985]}, "biaxial_strain_on_(0 0 1)": {"strain_%": [-2.0, -1.0, 0.0, 1.0, 2.0], "stress_GPa": [-8.91, -4.41, 0.0, 4.24, 8.28], "volume_change_per_unit_strain": 1.08, "band_gap_eV": [5.882, 5.782, 5.718, 5.67, 5.63], "rise_of_the_valence_top_beyond_its_mean_slope_meV": [-37, -8, 0, -7, -28], "charge_+3": {"change_in_formation_energy_meV": [-249, -88, 0, 31, 10], "the_same_at_the_conduction_band_meV": [242, 103, 0, -114, -255], "mean_distance_from_Ta_to_its_6_nearest_O_Å": [2.034, 2.039, 2.045, 2.05, 2.055], "mean_distance_from_N_to_its_1_nearest_O_Å": [1.372, 1.374, 1.375, 1.375, 1.375]}, "charge_0": {"change_in_formation_energy_meV": [-123, -62, 0, 61, 120], "mean_distance_from_Ta_to_its_1_nearest_N_Å": [1.952, 1.961, 1.97, 1.978, 1.985], "mean_distance_from_N_to_its_1_nearest_Ta_Å": [1.952, 1.961, 1.97, 1.978, 1.985]}, "charge_-1": {"change_in_formation_energy_meV": [89, 35, 0, -24, -41], "mean_distance_from_Ta_to_its_6_nearest_O_Å": [2.111, 2.122, 2.133, 2.145, 2.157], "mean_distance_from_N_to_its_3_nearest_Hf_Å": [2.113, 2.123, 2.133, 2.143, 2.154]}, "(+3/0)_between_different_centres_above_the_valence_band_eV": [1.457, 1.423, 1.415, 1.425, 1.452], "(0/-1)_between_different_centres_above_the_valence_band_eV": [5.241, 5.126, 5.029, 4.944, 4.868]}, "uniaxial_stress_along_[1 0 0]": {"strain_%": [-1.0, 0.0, 1.0], "stress_GPa": [-2.48, 0.0, 2.59], "volume_change_per_unit_strain": 0.49, "band_gap_eV": [5.737, 5.718, 5.7], "charge_+3": {"change_in_formation_energy_meV": [-50, 0, 46], "the_same_at_the_conduction_band_meV": [6, 0, -9], "mean_distance_from_Ta_to_its_6_nearest_O_Å": [2.043, 2.045, 2.046], "mean_distance_from_N_to_its_1_nearest_O_Å": [1.374, 1.375, 1.375]}, "charge_0": {"change_in_formation_energy_meV": [-14, 0, 17], "mean_distance_from_Ta_to_its_1_nearest_N_Å": [1.968, 1.97, 1.971], "mean_distance_from_N_to_its_1_nearest_Ta_Å": [1.968, 1.97, 1.971]}, "charge_-1": {"change_in_formation_energy_meV": [51, 0, -48], "mean_distance_from_Ta_to_its_6_nearest_O_Å": [2.131, 2.133, 2.136], "mean_distance_from_N_to_its_3_nearest_Hf_Å": [2.131, 2.133, 2.135]}, "(+3/0)_between_different_centres_above_the_valence_band_eV": [1.427, 1.415, 1.405], "(0/-1)_between_different_centres_above_the_valence_band_eV": [5.094, 5.029, 4.964]}}, "run_times": ["HSE06 relaxation and search for lower states of the perfect supercell, in the DFT code (144 atoms): 42 s on one H200.", "HSE06 relaxation and search for lower states, in the DFT code, 3 runs (144 atoms): 41 to 59 s each on one H100.", "HSE06 relaxations and searches for lower states under strain of the perfect supercell, in the DFT code, 2 runs (144 atoms): 76 to 92 s each on one H200.", "HSE06 relaxations and searches for lower states under strain of the perfect supercell, in the DFT code (144 atoms): 138 s on one H100.", "HSE06 relaxations and searches for lower states under strain, in the DFT code, 3 runs (144 atoms): 264 to 417 s each on one H100.", "DD-r²SCAN relaxation and search for lower states of the perfect supercell, in the DFT code (144 atoms): 56 s on one H200.", "DD-r²SCAN relaxation and search for lower states, in the DFT code, 3 runs (144 atoms): 58 to 94 s each on one H100.", "r²SCAN relaxation and search for lower states of the perfect supercell, in the DFT code (144 atoms): 178 s on 16 vCPUs (AMD EPYC).", "r²SCAN relaxation and search for lower states, in the DFT code, 3 runs (144 atoms): 297 to 504 s each on 16 vCPUs (AMD EPYC 9755, Intel Xeon 6975P-C)."]}